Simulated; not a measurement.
{"material": "amorphous Ge₃₅Sb₂₀Te₄₅", "family": "chalcogenide glasses", "design": {"Ge": 35, "As": 0, "Sb": 20, "Si": 0, "Ga": 0, "chalcogens": {"Te": 100}}, "nominal_atomic_percent": {"Ge": 35, "Sb": 20, "Te": 45.0}, "method": "One small cell of this glass, which a learned potential quenched from the melt. r²SCAN-D3 in the DFT code relaxed the atoms without spin, in a cell whose volume the potential had set, and HSE06 was run on the result. A gap lies between a cell's highest filled and lowest empty levels at Γ. The gap without tail states leaves about four orbitals per hundred atoms out of each band. The formation energy is from the elements' crystals, with no correction. The quench is many orders of magnitude faster than any real melt's, and the glass has no hydrogen or pores, so a deposited film may be denser or lighter. This composition may crystallise or unmix when it is really melted. In tests r²SCAN-D3 lowered the potential's resting cells by 20 to 75 meV/atom, so the potential's structures are approximate.", "check_against_measurements": "None of these values has been checked against measurements.", "atoms_in_the_cell": {"Ge": 28, "Sb": 16, "Te": 36}, "shows_crystalline_order": false, "formation_energy_ev_per_atom": 0.043, "r2scan_gap_ev": 0.555, "r2scan_gap_without_tail_states_ev": 0.98, "hse06_gap_ev": 0.76, "hse06_gap_without_tail_states_ev": 1.25, "relaxation": {"converged": true, "steps": 21, "energy_change_ev": -3.741, "largest_force_left_ev_per_angstrom": 0.041}, "structure_from_the_learned_potential": {"cubic_cell_side_angstrom": 13.62, "positions_angstrom": {"Ge": [[6.83, 9.678, 10.754], [7.01, 5.876, 10.015], [13.454, 0.124, 13.392], [13.031, 8.17, 11.216], [11.881, 1.341, 11.885], [11.788, 13.434, 8.417], [6.404, 11.478, 12.449], [1.485, 11.874, 8.794], [12.816, 2.347, 5.415], [3.885, 7.122, 12.192], [10.909, 6.171, 1.637], [7.868, 3.95, 2.782], [9.02, 7.032, 9.044], [2.825, 9.382, 6.185], [5.463, 2.143, 0.627], [11.854, 3.568, 13.004], [11.737, 0.185, 6.018], [9.57, 0.425, 9.226], [9.365, 7.657, 4.325], [7.14, 9.508, 6.375], [7.068, 0.358, 12.505], [1.859, 8.257, 10.674], [13.286, 2.323, 2.986], [2.958, 10.433, 10.18], [5.225, 11.548, 3.658], [7.461, 3.49, 10.788], [1.761, 7.005, 2.164], [11.817, 10.376, 11.442]], "Sb": [[12.589, 10.938, 8.752], [4.578, 1.722, 4.386], [9.183, 0.41, 5.113], [1.857, 5.265, 5.618], [8.648, 3.278, 5.452], [4.588, 6.339, 8.746], [3.506, 3.79, 9.713], [11.582, 6.294, 9.864], [4.827, 5.588, 5.945], [12.963, 10.374, 1.689], [0.821, 4.446, 13.151], [2.144, 0.654, 2.924], [9.005, 11.563, 1.759], [11.26, 4.364, 6.363], [1.96, 12.053, 6.122], [13.108, 1.87, 9.529]], "Te": [[9.657, 3.062, 9.277], [6.597, 10.22, 1.162], [1.112, 8.354, 4.33], [1.617, 2.534, 6.529], [9.262, 10.31, 4.384], [5.101, 9.775, 8.764], [8.14, 6.605, 2.242], [0.837, 4.844, 10.302], [2.718, 11.539, 2.607], [6.013, 1.353, 10.288], [2.162, 1.36, 0.188], [9.684, 13.243, 11.785], [5.072, 8.814, 4.701], [10.263, 5.545, 12.228], [1.631, 4.381, 2.841], [7.95, 13.073, 7.433], [9.142, 9.62, 9.535], [7.923, 3.109, 13.437], [3.842, 11.743, 12.268], [12.729, 11.403, 5.388], [1.835, 0.506, 10.11], [12.182, 13.237, 2.029], [11.74, 6.493, 4.407], [11.02, 3.359, 1.892], [6.689, 7.407, 12.161], [4.153, 4.429, 12.38], [6.497, 0.488, 2.702], [1.712, 7.648, 8.062], [5.993, 3.148, 6.885], [4.758, 12.826, 6.215], [10.525, 9.523, 0.464], [5.154, 4.143, 2.618], [13.51, 7.229, 0.186], [3.929, 7.899, 1.141], [8.071, 6.831, 6.512], [0.455, 11.219, 12.746]]}}, "structure_relaxed_by_dft": {"cubic_cell_side_angstrom": 13.62, "positions_angstrom": {"Ge": [[6.711, 9.725, 10.705], [6.955, 5.815, 9.979], [13.292, 13.61, 13.19], [12.553, 8.28, 10.795], [11.971, 1.425, 11.711], [11.884, 13.571, 8.344], [6.109, 11.499, 12.377], [1.363, 11.652, 8.824], [13.067, 2.126, 5.264], [4.067, 7.197, 12.44], [11.199, 6.172, 1.841], [8.026, 3.921, 3.128], [8.93, 7.055, 8.997], [2.478, 9.476, 5.849], [5.735, 1.988, 0.882], [12.004, 3.635, 12.846], [11.811, 0.084, 5.909], [9.666, 0.651, 9.078], [9.967, 8.015, 4.457], [6.934, 9.247, 6.532], [6.74, 0.4, 12.547], [1.288, 8.062, 9.977], [13.593, 2.311, 2.865], [2.725, 10.159, 10.312], [5.384, 11.451, 3.778], [7.62, 3.542, 11.09], [1.887, 7.166, 1.783], [11.414, 10.481, 11.447]], "Sb": [[12.364, 11.028, 8.896], [4.711, 1.563, 4.573], [9.23, 0.453, 5.221], [1.971, 4.998, 5.502], [8.827, 3.283, 5.839], [4.538, 6.23, 8.855], [3.66, 3.792, 10.089], [11.392, 6.093, 9.693], [4.904, 5.318, 5.981], [13.108, 11.025, 2.379], [0.892, 4.747, 12.946], [2.374, 1.067, 2.447], [9.046, 11.413, 2.033], [11.619, 4.083, 6.286], [1.904, 12.134, 6.113], [13.289, 1.914, 9.407]], "Te": [[9.273, 3.233, 8.97], [6.723, 10.232, 0.987], [1.04, 8.551, 3.832], [1.878, 2.27, 6.365], [8.381, 10.786, 4.757], [4.855, 9.822, 8.851], [8.512, 6.55, 2.599], [1.095, 5.241, 10.106], [2.598, 11.824, 2.651], [5.901, 1.363, 10.294], [1.929, 1.308, 13.261], [9.609, 0.095, 11.634], [4.827, 8.633, 4.916], [10.208, 5.415, 12.189], [1.845, 4.352, 2.663], [7.995, 13.067, 7.57], [8.924, 9.699, 9.318], [8.061, 3.326, 0.465], [3.497, 11.111, 12.658], [12.427, 11.198, 5.316], [1.962, 0.406, 9.867], [11.844, 13.555, 1.778], [12.137, 6.139, 4.457], [11.29, 3.353, 1.78], [6.823, 7.436, 12.09], [4.313, 4.488, 12.739], [6.681, 0.366, 2.889], [1.124, 7.772, 7.347], [5.659, 2.741, 6.942], [4.758, 12.619, 6.241], [10.849, 9.35, 1.529], [5.347, 4.176, 3.018], [0.051, 7.552, 13.154], [4.386, 7.704, 1.463], [8.315, 6.811, 6.413], [0.123, 11.072, 12.778]]}}, "run_times": ["a learned potential's quench at 0.5 K/ps in LAMMPS, 4 melts to a run, 4 runs (400 atoms): 4,884 to 4,921 s each on 4 vCPUs (AMD EPYC).", "a learned potential's quench of 6 small cells in LAMMPS (80 atoms): 160 s on 4 vCPUs (Intel Xeon).", "r²SCAN-D3 relaxation, 6 runs (80 atoms): 143 to 391 s each on 16 vCPUs (AMD EPYC, Intel Xeon).", "r²SCAN-D3 single point, 6 runs (80 atoms): 10 to 21 s each on 16 vCPUs (AMD EPYC, Intel Xeon).", "HSE06 single point, 6 runs (80 atoms): 31 to 45 s each on 16 vCPUs (AMD EPYC, Intel Xeon)."]}